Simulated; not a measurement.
{"material": "Fd-3m ScNi₂(110) on Pm-3m LaAlO₃(110)", "family": "metals on semiconductors and insulators", "design": {"substrate": "LaAlO3 Pm-3m", "film": "ScNi2", "fit": 1}, "method": "One abrupt interface between two stoichiometric slabs in vacuum, at 0 K, with the film strained to the substrate. Indices are on the axes of each space group's standard setting. Each crystal was relaxed beforehand in r²SCAN+rVV10 in VASP. The learned potential PET-MAD ranked its faces and endings, and with D3 chose the arrangement, and but for magnetic metals and some other magnets set the film's thinning and inner displacements and each slab's far face, which DFT holds as they are. r²SCAN+rVV10 in our DFT code (PAW, 480 eV, dipole correction) relaxed up to 6 Å on each side of the interface, and the same atoms of each slab alone, for up to three pairs of endings. The values are those of the pair with the highest work of separation less the cost of its two cuts, which is the potential's less what the bare slabs gain in DFT. Band edges are those of the unstrained bulk crystals in HSE06, plus any spin–orbit shift from r²SCAN in VASP, lined up by the atoms' potentials in each slab's middle, and followed to the interface along any field there.", "check_against_measurements": {"summary": "The barriers were compared with published measurements on 249 pairs, whatever face was measured and with a pair's two barriers related by its measured gap, and were 0.45 eV off for electrons and 0.53 for holes (root mean square), with the largest misses on wide gaps. Their differences between two substrates under one metal beat predicting none, though for electrons only narrowly without the gaps of over 5 eV, but those between two metals on one substrate didn't: they were 0.44 eV off against 0.38, though 70% of those measured at 0.2 eV or more had the right sign. The works were compared with those of 62 pairs, mostly from liquid drops on ceramics or glass and then raised by 28% (the median by which the solid metals' calculated surface energies exceed their liquids' measured surface tensions), and were 0.76 J/m² too high on average, most of all on nitrides, SiC and diamond, and their differences were worse than predicting none (1.04 against 0.54 J/m²). The dipole is unchecked. Where two metals' barriers were calculated to differ by 0.65 eV or more, the measured difference was typically a third of that, so a ranking of metals is the calculation's, and may not hold in real contacts. The 25 electron barriers that were calculated at 0.6 eV or less, with 1.5 eV or more for holes, were 0.5 eV too low on average. About a fifth of the library was added after this comparison: most of its magnets, ordered alloys and semimetals, every crystal of over 24 atoms, and those with Pr, Nd or a noble gas. Eleven electron barriers with those metals, seven of them Cr's, were then 0.77 eV off, or 0.43 without Cr on BN, which was 2.2 eV too low. Three more were stopped unfinished.", "properties": {"electron barrier": {"bar": "missed, with an error in a change of substrate of 0.63 eV, against a bar of 0.40 and 1.31 for predicting no change", "least_change_taken_as_resolved": "0.65 eV"}, "hole barrier": {"bar": "missed, with an error in a change of substrate of 0.80 eV, against a bar of 0.40 and 1.71 for predicting no change", "least_change_taken_as_resolved": "0.8 eV"}}, "failed": {"a barrier's change between two metals on one substrate": "an error of 0.44 eV, against a bar of 0.40 and 0.38 for predicting no change", "work of separation": "an error in a change of 1.04 J/m², against a bar of 0.45 and 0.54 for predicting no change"}}, "known_limit": "Against measurements of liquid metals on crystals with a gap, this method's works of separation did worse than predicting no change. They are those of ideal, clean faces, and can be many times the measured ones, above all on diamond, SiC and nitrides.", "warnings": ["Nothing tests how far the two crystals would react in time, or whether this interface could be grown. Other faces, endings or oxygen contents can give very different values."], "caution": "Some of these results are doubtful; see the notes after them.", "substrate": {"formula": "LaAlO3", "space_group": "Pm-3m", "lattice_lengths_A": [3.775, 3.775, 3.775], "face": "(110)", "cells_in_the_ending": 1, "outer_planes_before_relaxing": "O, LaAlO at 1.3 Å, O₂ at 2.7 Å (the cut goes through a plane of O₂, and leaves it partly filled, with O)", "on_the_relaxed_bare_face": "each element's outermost atom lies at a depth of 0.0 Å for O, 0.9 Å for La and 1.1 Å for Al", "hse06_gap_eV": 4.87, "r2scan_rvv10_gap_without_spin_orbit_coupling_eV": 4.0, "spin_orbit_coupling_included": true, "bare_ionisation_energy_eV": 7.39, "bare_electron_affinity_eV": 2.52}, "film": {"formula": "ScNi2", "space_group": "Fd-3m", "lattice_lengths_A": [6.838, 6.838, 6.838], "face": "(110)", "cells_in_the_ending": 1, "outer_planes_before_relaxing": "Ni₂, Sc₂Ni₂ at 1.2 Å, Ni₂ at 2.4 Å", "on_the_relaxed_bare_face": "each element's outermost atom lies at a depth of 0.0 Å for Ni and 1.0 Å for Sc", "note": "The lattice lengths are the unstrained crystal's, and the bare levels the strained film's.", "bare_work_function_eV": 4.32}, "fit": "2 cells of ScNi₂(110) on 3 of LaAlO₃(110), with [001] along [1-11], in 60.5 Å² and 165 atoms; the film is strained by −4.4% and −4.4% in the plane and +4.0% along its normal", "values": {"electron_barrier_eV": 0.86, "hole_barrier_eV": 4.01, "work_of_separation_J_per_m2": 1.89, "shortest_distance_across_A": 1.83, "interface_dipole_eV": 0.94}, "standard_errors": {"work_of_separation_J_per_m2": 0.06, "electron_barrier_eV": 0.1, "hole_barrier_eV": 0.1, "interface_dipole_eV": 0.41, "shortest_distance_across_A": 0.11}, "definitions": {"electron_barrier_eV": "The substrate's conduction edge less the Fermi level.", "hole_barrier_eV": "The Fermi level less the substrate's valence edge.", "work_of_separation_J_per_m2": "The energy to part the interface into two relaxed slabs, with the film still strained.", "shortest_distance_across_A": "The shortest distance between an atom of the substrate and one of the film.", "interface_dipole_eV": "How far joining raises the film's levels against the substrate's, from where a common vacuum level puts them.", "standard_errors": "Rough allowances for tied endings, a field in a slab, charge in r²SCAN's bands or a semimetal's gap on the k-mesh. They aren't statistical, and leave out the method's own error."}, "search": ["the learned potential PET-MAD, with D3's dispersion, relaxed 32 placings of 3 pairs of endings, and has a work of separation of 2.08 J/m² for this one", "LaAlO₃ ends, before relaxing and in one cell of its face, in O, LaAlO at 1.3 Å, O₂ at 2.7 Å (the cut goes through a plane of O₂, and leaves it partly filled, with O)", "ScNi₂ ends, before relaxing and in one cell of its face, in Ni₂, Sc₂Ni₂ at 1.2 Å, Ni₂ at 2.4 Å"], "other_endings": ["in the same DFT with ScNi₂ ending in Sc₂Ni₂, Ni₂ at 1.2 Å, Sc₂Ni₂ at 2.4 Å, which ranks 0.00 J/m² behind: electron barrier 0.92 eV, hole barrier 3.95 eV, dipole +0.13 eV and work of separation 1.89 J/m², with a bare work function of 3.57 eV for ScNi₂ and Sc–O nearest across (its joined cell's furthest atom, of Ni, moved 0.43 Å)", "in the same DFT with ScNi₂ ending in Ni, Sc₂Ni₂ at 1.2 Å, Ni₂ at 2.4 Å (the cut goes through a plane of Ni₂, and leaves it partly filled, with Ni), which ranks 0.08 J/m² behind: electron barrier 0.66 eV, hole barrier 4.21 eV, dipole +0.91 eV and work of separation 1.78 J/m², with a bare work function of 4.09 eV for ScNi₂ and Ni–O nearest across (its joined cell's furthest atom, of Sc, moved 0.67 Å)", "another pair of endings ties with the first, in this ranking or in the potential's alone, so its values could have come first"], "bonding": "shortest distance across 1.83 Å (Ni–O, the film's atom first); contacts within 1.17 times their covalent radii and 0.7 Å of both atoms' shortest: Ni–O 5.0 per nm² at 1.83–1.97 Å, Sc–O 6.6 per nm² at 2.18–2.29 Å, Sc–Al 1.7 per nm² at 2.84 Å, Ni–Al 1.7 per nm² at 2.86 Å, Ni–La 5.0 per nm² at 2.93–3.72 Å, Sc–La 1.7 per nm² at 3.81 Å", "structure": {"cell_A": [[3.775, 5.338, 0.0], [-7.55, 5.338, 0.0], [0.0, 0.0, 44.8]], "symbols": "O La Al O O O La Al O O O La Al O O O La Al O O O La Al O O O La Al O O O La Al O O O La Al O O O La Al O O O La Al O O O La Al O O O La Al O O O La Al O O O La Al O O O La Al O O O La Al O O O La Al O O O La Al O O O La Al O O O La Al O O O La Al O O Sc Sc Ni Ni Ni Ni Sc Sc Ni Ni Ni Ni Sc Sc Ni Ni Ni Ni Sc Sc Ni Ni Ni Ni Sc Sc Ni Ni Ni Ni Sc Sc Ni Ni Ni Ni Sc Sc Ni Ni Ni Ni Sc Sc Ni Ni Ni Ni Sc Sc Ni Ni Ni Ni Sc Sc Ni Ni Ni Ni", "substrate_atoms": 105, "positions_from_the_learned_potential_A": [[-5.66, 4.32, 7.11], [-3.77, 10.61, 8.08], [-1.89, 8.16, 8.19], [-3.77, 7.87, 8.01], [-1.89, 6.62, 9.32], [-1.89, 9.23, 9.64], [-3.78, 7.99, 10.82], [-5.66, 5.34, 10.8], [0.0, 0.02, 10.8], [-5.66, 4.06, 12.2], [-1.89, 6.72, 12.09], [-3.77, 5.34, 13.47], [-1.89, 8.01, 13.47], [-3.77, 8.01, 13.47], [-1.89, 6.67, 14.81], [-5.66, 4.0, 14.81], [-3.77, 8.01, 16.14], [-1.89, 5.34, 16.14], [-3.77, 5.34, 16.14], [-1.89, 9.34, 17.48], [-1.89, 6.67, 17.48], [-3.77, 5.34, 18.81], [-1.89, 8.01, 18.81], [-3.77, 8.01, 18.81], [-1.87, 6.71, 20.21], [-5.65, 4.03, 20.13], [-3.8, 8.0, 21.44], [-1.89, 5.33, 21.5], [-3.77, 5.39, 21.48], [-5.55, 3.93, 22.74], [-1.81, 6.54, 22.99], [-3.85, 5.28, 24.25], [-1.93, 8.02, 24.06], [-3.76, 7.92, 23.95], [-2.11, 9.34, 25.32], [1.89, 4.32, 7.11], [0.0, 5.28, 8.08], [1.89, 2.82, 8.19], [0.0, 2.53, 8.01], [-5.66, 6.62, 9.32], [1.89, 3.9, 9.64], [-0.0, 2.65, 10.82], [1.89, 5.34, 10.8], [0.0, 5.36, 10.8], [1.89, 4.06, 12.2], [-5.66, 6.72, 12.09], [0.0, 0.0, 13.47], [1.89, 2.67, 13.47], [0.0, 2.67, 13.47], [-5.66, 6.67, 14.81], [1.89, 4.0, 14.81], [0.0, 2.67, 16.14], [-5.66, 5.34, 16.14], [0.0, 0.0, 16.14], [1.89, 4.0, 17.48], [-5.66, 6.67, 17.48], [0.0, 0.0, 18.81], [-5.66, 8.01, 18.81], [0.0, 2.67, 18.81], [-5.68, 6.7, 20.19], [1.89, 4.02, 20.14], [0.01, 2.68, 21.47], [-5.64, 5.33, 21.48], [-3.78, 10.66, 21.52], [1.86, 3.95, 22.78], [-5.7, 6.58, 22.92], [-7.53, 5.36, 24.09], [-5.61, 7.99, 24.16], [-0.0, 2.6, 24.18], [1.96, 4.09, 25.38], [-1.89, 4.32, 7.11], [-3.77, 5.28, 8.08], [-1.89, 2.82, 8.19], [0.0, 7.87, 8.01], [1.89, 6.62, 9.32], [-1.89, 3.9, 9.64], [-0.0, 7.99, 10.82], [-1.89, 5.34, 10.8], [-3.77, 5.36, 10.8], [-1.89, 4.06, 12.2], [-1.89, 1.38, 12.09], [0.0, 5.34, 13.47], [-1.89, 2.67, 13.47], [-3.77, 2.67, 13.47], [-1.89, 1.33, 14.81], [-1.89, 4.0, 14.81], [-0.0, 8.01, 16.14], [1.89, 5.34, 16.14], [0.0, 5.34, 16.14], [-1.89, 4.0, 17.48], [-1.89, 1.33, 17.48], [0.0, 5.34, 18.81], [-1.89, 2.67, 18.81], [-0.0, 8.01, 18.81], [-1.88, 1.36, 20.21], [-1.9, 4.04, 20.1], [-3.77, 2.67, 21.4], [1.88, 5.32, 21.5], [-0.0, 5.33, 21.49], [-1.95, 3.86, 22.66], [1.85, 6.6, 23.0], [0.05, 5.31, 24.19], [-1.87, 2.76, 24.13], [-0.02, 7.88, 24.46], [-1.88, 4.3, 25.12], [0.36, 6.17, 37.69], [-2.66, 5.91, 37.69], [-4.92, 4.71, 37.52], [-3.04, 3.37, 37.53], [-1.2, 7.97, 36.53], [-1.1, 4.11, 36.53], [-3.49, 4.73, 35.17], [-2.58, 2.02, 35.17], [-1.15, 6.04, 35.22], [-3.04, 7.37, 35.22], [-1.15, 4.04, 33.96], [-1.15, 8.04, 33.96], [0.28, 6.07, 32.72], [-2.59, 6.01, 32.72], [-4.92, 4.71, 32.72], [-3.04, 3.37, 32.72], [-1.17, 8.08, 31.45], [-1.14, 4.05, 31.52], [-3.53, 4.74, 30.23], [-2.54, 2.02, 30.28], [-1.14, 6.05, 30.29], [-3.07, 7.34, 30.26], [-1.08, 4.06, 29.1], [-1.27, 7.95, 28.89], [0.3, 6.04, 27.83], [-2.62, 6.07, 27.7], [-4.87, 4.69, 27.83], [-3.03, 3.35, 28.07], [-0.8, 7.85, 26.44], [-1.26, 4.17, 26.8], [-3.41, 8.84, 37.69], [1.12, 3.24, 37.69], [-1.15, 2.04, 37.52], [-6.81, 6.04, 37.53], [2.57, 5.3, 36.53], [-4.87, 6.78, 36.53], [0.28, 2.06, 35.17], [-6.35, 4.68, 35.17], [-4.92, 8.71, 35.22], [0.74, 4.71, 35.22], [-4.92, 6.71, 33.96], [2.62, 5.37, 33.96], [-3.49, 8.74, 32.72], [1.19, 3.34, 32.72], [-1.15, 2.04, 32.72], [-6.81, 6.04, 32.72], [2.67, 5.38, 31.49], [-4.95, 6.69, 31.48], [0.35, 2.09, 30.09], [-6.42, 4.6, 30.04], [-4.94, 8.7, 30.25], [0.77, 4.74, 30.32], [-4.92, 6.75, 28.95], [2.62, 5.32, 29.0], [-3.25, 8.87, 26.96], [1.15, 3.21, 27.13], [-1.15, 2.05, 27.86], [-6.84, 6.01, 27.72], [2.44, 5.46, 26.62], [-4.93, 6.62, 26.5]], "relaxed_positions_A": [[-5.66, 4.32, 7.11], [-3.77, 10.61, 8.08], [-1.89, 8.16, 8.19], [-3.77, 7.87, 8.01], [-1.89, 6.62, 9.32], [-1.89, 9.23, 9.64], [-3.78, 7.99, 10.82], [-5.66, 5.34, 10.8], [0.0, 0.02, 10.8], [-5.66, 4.06, 12.2], [-1.89, 6.72, 12.09], [-3.77, 5.34, 13.47], [-1.89, 8.01, 13.47], [-3.77, 8.01, 13.47], [-1.89, 6.67, 14.81], [-5.66, 4.0, 14.81], [-3.77, 8.01, 16.14], [-1.89, 5.34, 16.14], [-3.77, 5.34, 16.14], [-1.89, 9.34, 17.48], [-1.89, 6.67, 17.48], [-3.77, 5.34, 18.81], [-1.89, 8.01, 18.81], [-3.77, 8.01, 18.81], [-1.91, 6.73, 20.21], [-5.64, 4.03, 20.12], [-3.79, 7.98, 21.46], [-1.88, 5.33, 21.5], [-3.78, 5.37, 21.52], [-5.64, 3.96, 22.77], [-1.84, 6.52, 23.0], [-3.89, 5.3, 24.34], [-1.93, 8.02, 24.06], [-3.79, 7.87, 23.89], [-2.21, 9.19, 25.44], [1.89, 4.32, 7.11], [0.0, 5.28, 8.08], [1.89, 2.82, 8.19], [0.0, 2.53, 8.01], [-5.66, 6.62, 9.32], [1.89, 3.9, 9.64], [-0.0, 2.65, 10.82], [1.89, 5.34, 10.8], [0.0, 5.36, 10.8], [1.89, 4.06, 12.2], [-5.66, 6.72, 12.09], [0.0, 0.0, 13.47], [1.89, 2.67, 13.47], [0.0, 2.67, 13.47], [-5.66, 6.67, 14.81], [1.89, 4.0, 14.81], [0.0, 2.67, 16.14], [-5.66, 5.34, 16.14], [0.0, 0.0, 16.14], [1.89, 4.0, 17.48], [-5.66, 6.67, 17.48], [0.0, 0.0, 18.81], [-5.66, 8.01, 18.81], [0.0, 2.67, 18.81], [-5.67, 6.68, 20.16], [1.87, 4.02, 20.14], [0.01, 2.66, 21.45], [-5.67, 5.32, 21.49], [-3.79, 10.62, 21.47], [1.78, 3.96, 22.82], [-5.81, 6.63, 22.86], [-7.52, 5.36, 24.17], [-5.59, 7.99, 24.14], [-0.01, 2.64, 24.45], [2.08, 3.98, 25.48], [-1.89, 4.32, 7.11], [-3.77, 5.28, 8.08], [-1.89, 2.82, 8.19], [0.0, 7.87, 8.01], [1.89, 6.62, 9.32], [-1.89, 3.9, 9.64], [-0.0, 7.99, 10.82], [-1.89, 5.34, 10.8], [-3.77, 5.36, 10.8], [-1.89, 4.06, 12.2], [-1.89, 1.38, 12.09], [0.0, 5.34, 13.47], [-1.89, 2.67, 13.47], [-3.77, 2.67, 13.47], [-1.89, 1.33, 14.81], [-1.89, 4.0, 14.81], [0.0, 8.01, 16.14], [1.89, 5.34, 16.14], [0.0, 5.34, 16.14], [-1.89, 4.0, 17.48], [-1.89, 1.33, 17.48], [0.0, 5.34, 18.81], [-1.89, 2.67, 18.81], [0.0, 8.01, 18.81], [-1.86, 1.38, 20.2], [-1.9, 4.08, 20.07], [-3.77, 2.68, 21.47], [1.88, 5.33, 21.51], [0.01, 5.41, 21.46], [-1.8, 3.83, 22.61], [1.97, 6.61, 22.98], [0.02, 5.39, 24.2], [-1.91, 2.78, 24.09], [0.0, 7.96, 24.11], [-1.93, 4.31, 25.07], [-0.08, 6.16, 37.86], [-3.1, 5.9, 37.86], [-5.37, 4.7, 37.69], [-3.48, 3.36, 37.7], [-1.65, 7.96, 36.7], [-1.54, 4.11, 36.7], [-3.94, 4.72, 35.34], [-3.03, 2.01, 35.34], [-1.59, 6.03, 35.39], [-3.48, 7.37, 35.39], [-1.59, 4.04, 34.13], [-1.6, 8.03, 34.13], [-0.16, 6.06, 32.89], [-3.03, 6.01, 32.89], [-5.37, 4.7, 32.89], [-3.48, 3.36, 32.89], [-1.62, 8.04, 31.65], [-1.58, 4.02, 31.66], [-3.99, 4.72, 30.41], [-2.96, 2.03, 30.43], [-1.6, 6.03, 30.46], [-3.51, 7.32, 30.42], [-1.57, 4.07, 29.21], [-1.6, 7.96, 29.18], [-0.08, 5.95, 27.97], [-3.06, 6.09, 27.96], [-5.36, 4.67, 28.02], [-3.48, 3.36, 28.08], [-1.55, 7.91, 26.79], [-1.66, 4.27, 26.87], [-3.86, 8.83, 37.86], [0.67, 3.23, 37.86], [-1.59, 2.03, 37.69], [-7.26, 6.03, 37.7], [2.13, 5.29, 36.7], [-5.32, 6.78, 36.7], [-0.16, 2.05, 35.34], [-6.8, 4.68, 35.34], [-5.37, 8.7, 35.39], [0.29, 4.7, 35.39], [-5.37, 6.71, 34.13], [2.18, 5.36, 34.13], [-3.94, 8.73, 32.89], [0.74, 3.34, 32.89], [-1.59, 2.03, 32.89], [-7.26, 6.03, 32.89], [2.22, 5.38, 31.64], [-5.42, 6.69, 31.61], [-0.05, 2.16, 30.09], [-6.88, 4.6, 30.19], [-5.36, 8.72, 30.42], [0.33, 4.75, 30.47], [-5.35, 6.77, 29.04], [2.19, 5.35, 29.13], [-3.9, 8.81, 26.94], [0.49, 2.9, 26.56], [-1.61, 2.08, 27.89], [-7.27, 5.98, 27.83], [2.03, 5.53, 26.63], [-5.32, 6.51, 26.58]], "largest_force_eV_per_A": 0.058}, "notes_on_the_results": {"warnings": ["LaAlO₃'s bare levels, and so the dipole, are those of its partly filled plane, and may be far from a real surface's. So may the line-up, where the crystals hardly bond.", "The joined cell has rearranged, moving an atom of Sc in ScNi₂ by 1.4 Å, and another search could end elsewhere."]}, "run_times": ["structure search with the learned potential PET-MAD and D3 (165 atoms): 802 s on 16 vCPUs (AMD EPYC).", "r²SCAN+rVV10 potentials and edges of a bulk crystal in our DFT code (5 atoms): 4 s on 16 vCPUs (AMD EPYC).", "HSE06 band edges of a bulk crystal in our DFT code (5 atoms): 5 s on 16 vCPUs (AMD EPYC).", "r²SCAN+rVV10 relaxation of a slab in our DFT code, 7 runs (60 to 165 atoms): 77 to 1,701 s each on 16 vCPUs (AMD EPYC, Intel Xeon).", "r²SCAN+rVV10 single point of a slab in our DFT code, 7 runs (60 to 165 atoms): 79 to 1,013 s each on 16 vCPUs (AMD EPYC)."]}